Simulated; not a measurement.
{"formula": "Sn2TeAt2", "space_group": "R-3m", "property": "effective masses", "method": {"name": "r²SCAN+rVV10 without spin–orbit coupling or phonons, as the bare bands' conductivity masses, averaged over each edge's carriers at 300 K", "program": "The DFT code and BoltzTraP2 26.3.1"}, "notes": ["A carrier's mass is the harmonic mean over directions.", "The distance to the next band is the least at one k-point, among the states within 0.1 eV of the edge.", "Spin–orbit coupling on its heavy atoms can change the masses markedly.", "The remaining notes are on the crystal's structure and ground state.", "Nearly all the compounds of At from which the hull is built are copies of like elements' compounds, so a missing competing phase is likelier than usual.", "Spin–orbit coupling, left out unless a result names it, is strong in At. In our r²SCAN tests it raised four astatides' formation energies by 0.2 eV per At atom, lowered KAtF₄'s by as much, and narrowed the astatides' gaps by up to 0.9 eV.", "The ground state's two gaps alone don't show whether spin–orbit coupling has inverted the bands.", "Without spin–orbit coupling, a narrow gap in r²SCAN+rVV10 of a compound of Sb, Te, Hg or Tl can be too wide as well as too narrow.", "With spin–orbit coupling a gap in r²SCAN+rVV10 is usually too narrow, unless the bands are inverted, so it needn't be nearer the real one than the gap without."], "caution": "Some of these results are doubtful; see the notes after them.", "structure": {"cell": {"a": 4.508, "c": 32.584}, "sites": [["Sn", "6c", 0, 0, 0.3891], ["Te", "3a", 0, 0, 0], ["At", "6c", 0, 0, 0.2172]], "relaxed_in": "r²SCAN+rVV10", "starting_structure": "a guess, made by putting other elements into another crystal's structure, with its cell estimated from like compounds, by learned potentials and a fit to DFT's volumes"}, "values": {"electron_mass_mₑ": 0.2, "electron_masses_by_direction_mₑ": {"in the ab plane": 0.16, "along c": 0.38}, "electron_density_of_states_mass_mₑ": 0.2, "effective_density_of_conduction_states_at_300_K_per_cm3": 2.2e+18, "conduction_bottom_at": "Γ", "distance_to_the_next_conduction_band_eV": 0.53, "hole_mass_mₑ": 0.22, "hole_masses_by_direction_mₑ": {"in the ab plane": 0.19, "along c": 0.32}, "hole_density_of_states_mass_mₑ": 0.21, "effective_density_of_valence_states_at_300_K_per_cm3": 2.4e+18, "valence_top_at": "Γ", "distance_to_the_next_valence_band_eV": 1.39}, "ground_state": {"method": "r²SCAN+rVV10", "program": "dft", "energy_above_hull_meV_per_atom": 8, "magnetic_order": "none"}, "notes_on_the_results": {"notes": ["Spin–orbit coupling may invert these bands, which would make these masses false."], "on_the_method": {"known_error": "Spin–orbit coupling takes much of this crystal's gap, so these masses can be far off, which our tests don't cover."}}, "run_times": {"this_property": ["r²SCAN+rVV10 single point with band energies, 2 runs (5 atoms, 121 k-points): 12 s (bands at 42 k-points) and 18 s (bands at 103 k-points) on 4 vCPUs (Intel Xeon).", "r²SCAN+rVV10 single point with band energies, 4 runs (5 atoms, 121 k-points): from 12 s (bands at 153 k-points) to 28 s (bands at 320 k-points) on 16 vCPUs (Intel Xeon), summing to 76 s.", "BoltzTraP2, band interpolation and Boltzmann transport (5 atoms, 2 bands, 449 irreducible k-points): 18 s on 4 vCPUs (AMD EPYC).", "Together these used 23 vCPU-minutes."]}}